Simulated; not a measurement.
{"property": "segregation of a dopant, solute or vacancy to a planar fault", "host": "InN", "host_structure": "wurtzite", "fault": "I1 stacking fault on (0 0 0 1)", "guest": "Ti on a site of In, at a charge of +1", "series": ["Guests on sites of In at the I1 stacking fault on (0 0 0 1) in wurtzite InN"], "definition": "A segregation energy is that of the cell with the guest at a site, less that with it at the reference, 12.5 Å from the fault's middle. A negative one means that the fault binds the guest. The cell has a uniform background of opposite charge, and no free carriers. The record is for this charge alone, which needn't be the stable one. The fault is polar: in r²SCAN an electron's potential energy steps by −0.099 eV across it, as the height rises towards the cation face. So a positive guest lies 0.099 eV higher anywhere above the fault, until free carriers screen the step. Its energies are shifted to count from the crystal on the other side, with the repeated cell's own field taken out. Every method takes r²SCAN's step, so they agree more than they otherwise would.", "method": "r²SCAN, with plane waves and PAW, in a fixed periodic cell of 216 sites, in which the faults lie 26 Å apart and the guest 12.3 Å from its images. The learned potential PET-MAD, which knows no charge, relaxed 24 starts, with the guest or its neighbours pushed off each site. r²SCAN relaxed every atom, from each ideal site, shaken and without symmetry. The plane waves faded out smoothly about a cutoff of 510 eV, with Gaussian smearing of 0.01 eV, and energies are taken to zero width. The k-mesh was 2×2×1, shifted off Γ. The DFT code's search for lower electronic states ran on each final structure, and included magnetic ones. HSE06 and PBEsol repeated the main sites as single points on r²SCAN's structures, at 480 and 480 eV. The structures were scaled by 0.998 for PBEsol, which brings the pure host to that functional's own volume. There is no spin–orbit coupling, and no vibration or temperature. Neighbours are listed out to 2.64 Å, or to 1.22 times the nearest one's distance if that is more.", "known_errors": "No segregation energy has been checked against a measurement. Wider or longer cells moved ten guests' energies by 0.003 eV (3%) on average, and at most by 0.019. A search with about three times the starts, and harder shakes, changed one of 32 cases drawn at random by over 0.01 eV: an interstitial H, by 0.08. None of those guests had a lone pair.", "segregation_energy_on_the_site_nearest_the_fault's_middle_eV": {"r2SCAN": 0.049, "HSE06": 0.048, "PBEsol": 0.049}, "agreement": "The methods agree on the sign. They span 0.001, or 2% of their mean size.", "lowest_site_near_the_fault": {"height_ang": -3.95, "segregation_energy_eV": {"r2SCAN": 0.004, "HSE06": 0.001, "PBEsol": 0.008}}, "sites": [{"height_ang": -1.09, "segregation_energy_eV": {"r2SCAN": 0.049, "HSE06": 0.048, "PBEsol": 0.049}, "r2SCAN": {"without_the_guest": {"stacking": "cubic", "neighbours_ang": "3 N at 2.163, 1 N at 2.176", "bader_charge_e": 1.55}, "neighbours_ang": "4 N at 1.960", "move_off_the_site_ang": 0.01, "bader_charge_e": 2.05, "gap_on_a_mesh_that_misses_the_band_edges_eV": 1.03}}, {"height_ang": 1.78, "segregation_energy_eV": {"r2SCAN": 0.099, "HSE06": 0.101, "PBEsol": 0.096}, "r2SCAN": {"without_the_guest": {"stacking": "hexagonal", "neighbours_ang": "3 N at 2.164, 1 N at 2.170", "bader_charge_e": 1.54}, "neighbours_ang": "1 N at 1.950, 3 N at 1.962", "move_off_the_site_ang": 0.01, "bader_charge_e": 2.05, "gap_on_a_mesh_that_misses_the_band_edges_eV": 1.01}}, {"height_ang": -3.95, "segregation_energy_eV": {"r2SCAN": 0.004, "HSE06": 0.001, "PBEsol": 0.008}, "r2SCAN": {"without_the_guest": {"stacking": "hexagonal", "neighbours_ang": "3 N at 2.162, 1 N at 2.169", "bader_charge_e": 1.55}, "neighbours_ang": "1 N at 1.950, 3 N at 1.963", "move_off_the_site_ang": 0.0, "bader_charge_e": 2.05, "gap_on_a_mesh_that_misses_the_band_edges_eV": 1.05}}, {"height_ang": 4.65, "segregation_energy_eV": {"r2SCAN": 0.101}, "r2SCAN": {"without_the_guest": {"stacking": "hexagonal", "neighbours_ang": "3 N at 2.162, 1 N at 2.170", "bader_charge_e": 1.55}, "neighbours_ang": "1 N at 1.948, 3 N at 1.963", "move_off_the_site_ang": 0.0, "bader_charge_e": 2.05, "gap_on_a_mesh_that_misses_the_band_edges_eV": 1.0}}, {"height_ang": 10.37, "segregation_energy_eV": {"r2SCAN": 0.098}, "r2SCAN": {"without_the_guest": {"stacking": "hexagonal", "neighbours_ang": "3 N at 2.162, 1 N at 2.170", "bader_charge_e": 1.55}, "neighbours_ang": "1 N at 1.949, 3 N at 1.963", "move_off_the_site_ang": 0.0, "bader_charge_e": 2.05, "gap_on_a_mesh_that_misses_the_band_edges_eV": 1.02}}, {"height_ang": -12.54, "role": "the reference", "stands_at_eV": 0.0, "r2SCAN": {"without_the_guest": {"stacking": "hexagonal", "neighbours_ang": "3 N at 2.162, 1 N at 2.170", "bader_charge_e": 1.55}, "neighbours_ang": "1 N at 1.949, 3 N at 1.963", "move_off_the_site_ang": 0.0, "bader_charge_e": 2.05, "gap_on_a_mesh_that_misses_the_band_edges_eV": 1.04}}], "clean_fault_r2SCAN": {"energy_mJ_per_m2": 40.8, "expansion_along_the_normal_ang": 0.02, "volume_for_each_site_ang3": 15.6}, "perfect_crystal_r2SCAN": {"space_group": "P6_3mc (186)", "unstrained_cell_to_which_the_indices_refer": {"a_ang": 3.548, "b_ang": 3.548, "c_ang": 5.722, "alpha": 90.0, "beta": 90.0, "gamma": 120.0}, "bulk_modulus_at_fixed_shape_and_sites_GPa": 140, "unstrained_gap_eV": 0.08}, "structures_r2SCAN": {"about": "The atoms are those nearest the guest, in Å from it, with z along the fault's normal.", "cell_ang": [[10.643, -6.145, 0.0], [0.0, 12.289, 0.0], [-1.774, 1.024, 25.769]], "at_a_height_of_-1.09_ang": ["Ti 0.000 0.000 0.000", "N 1.608 -0.929 -0.626", "N 0.000 0.000 1.960", "N -1.608 -0.929 -0.626", "N 0.000 1.857 -0.626", "In 0.000 2.024 -2.851", "In 1.753 -1.013 -2.851", "In -1.754 -1.013 -2.851", "In 0.000 -2.042 2.845", "In 1.768 1.021 2.845", "In -1.769 1.021 2.845", "In 1.771 3.048 0.006", "In 3.525 0.009 0.006", "In -1.754 -3.058 0.006", "In 1.754 -3.058 0.006", "In -3.525 0.009 0.006", "In -1.771 3.048 0.006", "N 0.000 0.000 -3.567"], "at_the_reference": ["Ti 0.000 0.000 0.000", "N 0.000 0.000 1.949", "N -1.610 -0.930 -0.629", "N 1.610 -0.930 -0.629", "N 0.000 1.859 -0.629", "In -1.769 -1.022 2.829", "In 0.000 2.043 2.829", "In 1.769 -1.022 2.829", "In -1.753 -1.012 -2.855", "In 1.753 -1.012 -2.855", "In 0.000 2.024 -2.855", "In -1.751 -3.060 -0.004", "In -3.525 0.014 -0.004", "In 1.775 3.046 -0.004", "In 3.526 0.014 -0.004", "In 1.751 -3.060 -0.004", "In -1.775 3.046 -0.004", "N 0.000 0.000 -3.571"]}, "run_times": ["r²SCAN relaxation of the perfect crystal, in the DFT code (4 atoms): 14 s on 8 vCPUs (AMD EPYC).", "r²SCAN relaxation of a fault, with single points of it and of the perfect crystal, in the DFT code, 2 runs (18 to 34 atoms): 140 to 239 s each on 16 vCPUs (AMD EPYC, Intel Xeon).", "a search of a guest's sites and forms on the learned potential PET-MAD (216 atoms): 139 s on 16 vCPUs (AMD EPYC).", "r²SCAN runs of the wide cell without a guest, in the DFT code, 2 runs (216 atoms): 44 to 761 s each on 16 vCPUs (AMD EPYC, Intel Xeon).", "r²SCAN relaxation and single point of a guest at one site, in the DFT code, 6 runs (216 atoms): 839 to 1,728 s each on 16 vCPUs (AMD EPYC, Intel Xeon).", "HSE06 single points on r²SCAN's structures, in the DFT code (216 atoms): 127 s on one H100.", "PBEsol search for the perfect crystal's volume, in the DFT code (4 atoms): 5 s on 8 vCPUs (AMD EPYC).", "PBEsol single points on r²SCAN's structures, in the DFT code, 4 runs (216 atoms): 441 to 586 s each on 16 vCPUs (AMD EPYC 9755, Intel Xeon 6975P-C)."]}